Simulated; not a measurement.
{"formula": "Sr14Sn3P12", "space_group": "R3", "property": "orbital make-up of the electronic states", "method": {"name": "r²SCAN+rVV10, with Löwdin's projections of the states", "program": "our DFT code", "known_error": "In our tests on 61 crystals, our DFT code and VASP agreed within 0.05 eV on a centre and 1 point on a share nine times in ten, but another choice of orbitals often changes a share by 10 to 60% of itself, and typically moves a centre by 0.1 eV, or by 0.3 for an early metal's d and 0.7 for a metal's p."}, "notes": ["Our DFT code projects the states on free atoms' orbitals, made orthogonal by Löwdin's method, and our own script averages over energy, so counts and shares are approximate.", "A shell's centre is the mean energy of the middle 80% of its filled states, over all its element's atoms, and its marks are the means around their 10% and 90% points. Its count includes its share of the bonds, so a formally empty shell has one too.", "Energies are from the valence-band top, and states are counted down to −17 eV. A shell may have gaps between its marks, so its centre is a mean and needn't be a level. Weight in a distant band can pull a mark far out, and the centre too.", "The shares of the highest filled and the lowest empty state are means over any states that are degenerate with them. Those within 0.3 eV can differ, since a flatter band nearby can outweigh that state.", "The rest of the states lies in shells that aren't named, such as most elements' outer s, or in no orbital, as between the atoms. Most metals' empty p shells aren't projected on, so their neighbours' counts and shares take in part of that weight.", "The empty d shell of Sr is projected on for the shares, and not for the counts.", "The d shell of Sr is wide enough to take in part of the neighbours' states, so its weight in the filled states can be too high.", "These states are calculated without spin–orbit coupling, which would split Sn 5p.", "The remaining notes are on the crystal's structure and ground state.", "The gap in r²SCAN+rVV10 is typically 20 to 30% too narrow, by our tests."], "values": {"filled_shells": {"Sn 5s": {"electrons_per_atom": 1.4, "centre_eV": -7.56, "lower_mark_eV": -10.9, "upper_mark_eV": -3.1}, "Sn 5p": {"electrons_per_atom": 2.5, "centre_eV": null, "lower_mark_eV": null, "upper_mark_eV": -1.1}, "P 3p": {"electrons_per_atom": 4.7, "centre_eV": -1.48, "lower_mark_eV": -3.1, "upper_mark_eV": -0.5}}, "shares_within_0.3_eV_of_the_valence_band_top_percent": {"P 3p": 63, "Sr 4d": 18, "Sn 5p": 10, "Sn 5s": 6, "the rest": 4}, "shares_within_0.3_eV_of_the_conduction_band_bottom_percent": {"Sr 4d": 43, "P 3p": 23, "Sn 5s": 15, "Sn 5p": 7, "the rest": 13}, "shares_of_the_highest_filled_state_percent": {"P 3p": 58, "Sr 4d": 18, "Sn 5p": 11, "Sn 5s": 8, "the rest": 4}, "shares_of_the_lowest_empty_state_percent": {"Sr 4d": 43, "P 3p": 22, "Sn 5s": 16, "Sn 5p": 7, "the rest": 12}}, "structure": {"cell": {"a": 12.744, "c": 16.995}, "sites": [["Sr", "3a", 0, 0, 0], ["Sr", "3a", 0, 0, 0.2118], ["Sr", "9b", 0.0399, 0.4432, 0.8239], ["Sr", "9b", 0.0445, 0.5955, 0.0867], ["Sr", "9b", 0.0445, 0.5937, 0.5816], ["Sr", "9b", 0.0697, 0.4749, 0.3408], ["Sn", "3a", 0, 0, 0.3988], ["Sn", "3a", 0, 0, 0.565], ["Sn", "3a", 0, 0, 0.7926], ["P", "9b", 0.161, 0.71, 0.7677], ["P", "9b", 0.1689, 0.465, 0.0084], ["P", "9b", 0.1701, 0.7183, 0.2617], ["P", "9b", 0.1722, 0.4582, 0.5268]], "relaxed_in": "r²SCAN+rVV10", "starting_structure": "a guess, made by putting other elements into another crystal's structure, and relaxing or resizing it with learned potentials"}, "ground_state": {"method": "r²SCAN+rVV10", "program": "our DFT code", "energy_above_hull_meV_per_atom": 0, "magnetic_order": "none"}, "notes_on_the_results": {"notes": ["Part of Sn 5p lies far down, among the s bands, which pull its lower mark down to −9.4 eV, and can pull its centre too, which comes out at −3.89 eV, so neither is given as a value."]}, "run_times": {"this_property": ["Our DFT code, r²SCAN+rVV10 single point with density of states, 2 runs (29 atoms, 3×3×3 k-mesh, 6×6×6 k-mesh for the density of states): 2.2 to 2.5 min each on 16 vCPUs (AMD EPYC).", "Of these, the runs added for the analysis of the shells (methods run: r²SCAN+rVV10) used 35 vCPU-minutes.", "Of these, the runs added for the analysis of the band edges (methods run: r²SCAN+rVV10) used 39 vCPU-minutes.", "A calculation may also rest on runs that weren't added for it."]}}